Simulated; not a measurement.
{"formula": "YNi4Pt", "space_group": "Cmmm", "property": "magnetic ordering temperature, exchange couplings and magnons", "method": {"name": "r²SCAN linear response, with a classical Monte Carlo", "program": "The DFT code and UppASD 6.0.2"}, "notes": ["The spins are turned slightly, with all the electrons free to relax, and the energy is mapped on E = −Σ J e·e over pairs of unit vectors, so a positive J favours parallel spins.", "The Curie–Weiss temperature is much rougher than an ordering temperature, and can have the wrong sign where couplings compete.", "A coupling's neighbours are the number of such pairs that an atom of its first site has, on average.", "An element's sites are numbered as they come in the structure.", "The values leave out spin–orbit coupling.", "The remaining notes are on the crystal's structure and ground state.", "r²SCAN can give a metal moments that are too large, or that the real one lacks, and can choose the wrong order."], "caution": "Some of these results are doubtful; see the notes after them.", "structure": {"cell": {"a": 4.778, "b": 8.945, "c": 3.974}, "sites": [["Y", "2a", 0, 0, 0], ["Ni", "4f", 0.25, 0.25, 0.5], ["Ni", "4i", 0, 0.3172, 0], ["Pt", "2c", 0.5, 0, 0.5]], "relaxed_in": "r²SCAN", "starting_structure": "a guess, made by putting other elements into another crystal's structure, and relaxing or resizing it with learned potentials"}, "values": {"curie_temperature_K": 308, "mean_field_temperature_K": 390, "curie_weiss_temperature_K": 390, "model_keeps_the_order": true, "magnon_bandwidth_meV": 659, "spin_wave_stiffness_meV_Å2": 770, "exchange_stiffness_pJ_per_m": 6.8, "mean_spins_with_what_they_induce_μB": {"Ni1": 0.54, "Ni2": 0.4}, "chief_couplings": [{"pair": "Ni1–Ni1", "distance_Å": 2.39, "neighbours": 2, "J_meV": 17.4}, {"pair": "Ni1–Ni1", "distance_Å": 3.97, "neighbours": 2, "J_meV": 3.6}, {"pair": "Ni1–Ni1", "distance_Å": 4.47, "neighbours": 2, "J_meV": 2.3}, {"pair": "Ni1–Ni1", "distance_Å": 5.07, "neighbours": 2, "J_meV": -3.2}, {"pair": "Ni1–Ni1", "distance_Å": 5.07, "neighbours": 2, "J_meV": 0.2}, {"pair": "Ni1–Ni2", "distance_Å": 2.4, "neighbours": 4, "J_meV": 12.4}, {"pair": "Ni1–Ni2", "distance_Å": 4.14, "neighbours": 4, "J_meV": 1.9}, {"pair": "Ni1–Ni2", "distance_Å": 4.51, "neighbours": 4, "J_meV": 2.7}, {"pair": "Ni2–Ni2", "distance_Å": 2.67, "neighbours": 2, "J_meV": 1.5}, {"pair": "Ni2–Ni2", "distance_Å": 3.27, "neighbours": 1, "J_meV": 0.5}, {"pair": "Ni2–Ni2", "distance_Å": 3.97, "neighbours": 2, "J_meV": -1.8}]}, "ground_state": {"method": "r²SCAN", "program": "dft", "energy_above_hull_meV_per_atom": 0, "magnetic_order": "ferromagnetic"}, "notes_on_the_results": {"notes": ["In this calculation it is a metal. The moment on Y (0.13 μB) counts as induced, and not as a spin. Induced moments are by Hirshfeld's partitioning.", "All of one atom's couplings add up to: Ni1 +115, Ni2 +83.4 meV. The model fades them out between 12 and 24 Å, and each sum is of the faded ones, though the chief couplings are given whole.", "In the model this order is stable against every small turn, so no spiral, canting or other order lies lower.", "Moments this small change their size as they turn, which the model leaves out, so the temperatures may be wrong by a factor of two or more.", "The magnons are from linear spin-wave theory without anisotropy. The higher magnons would be broadened by the electrons' spin flips. The model holds these small moments at a fixed size, so its magnons may be far off.", "The response is on a k-mesh of 1,404 points, with a smearing of 0.1 eV.", "A metal's distant couplings converge slowly. In our test on 142 metals of up to 16 atoms, by the force theorem, a k-mesh 1.5 times as fine, with the couplings faded out by 36 Å, changed the mean-field temperature by a median 1%. It changed those stiffnesses and magnon speeds that we would give as values by a median 3%, and one in ten by over 14%, and it reversed the order's stability against small turns in 9 of the metals."]}, "run_times": {"this_property": ["r²SCAN single point (6 atoms, 160 k-points, spin-polarised, light settings): 8 s on 4 vCPUs (AMD EPYC).", "r²SCAN single point with exchange couplings (6 atoms, 1,404 k-points, spin-polarised): 7.3 min on 8 vCPUs (Intel Xeon).", "UppASD, classical Heisenberg Monte Carlo temperature scan with the model's ground state and spin waves (4 spins and 5,476 couplings per cell, supercells of some thousands of spins): 10 min on 4 vCPUs (AMD EPYC).", "Together these used 1.7 vCPU-hours."]}}